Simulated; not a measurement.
{"series": "Adsorption of light diatomic gases on fluorinated bixbyite In₂O₃(111), with 10.1 F per nm²", "what_changes": "the molecule", "about": "These values are gathered from the members' own records, and the series may have further members that aren't given here. A pair of members is compared in the methods that have both. The methods disagree on it if two put it in opposite orders, each by more than any stated margin, and it's otherwise too close to tell if one is within that margin. Signs are counted likewise. A percentage is null where the mean size is within the margin. Agreement between methods doesn't show that they're right.", "quantities": [{"quantity": "adsorption energy, in eV", "methods_and_checks": ["Plane-wave PAW DFT, with one adsorbate in a periodic slab's cell. A learned potential proposed the poses, r²SCAN+rVV10 relaxed the best, and the other functionals took its lowest structure, which they relaxed again on metals and left as it was elsewhere, so another form may be lower in them. Each value is for the lowest structure found in which the adsorbate stays whole, counted from the clean slab and the free adsorbate, and is negative for binding. A member that reacted in every start, or in effect in its lowest structure, is missing. Reactions weren't searched for and no barrier was calculated, so a member with no remark on a lower product may be only metastable too. Members can also differ in their cell, as each one's coverage shows, and unlike surfaces in their slab's thickness and in how fully they're ended."], "members": [{"member": "H2", "note": "0.6 per nm²; no bond to the surface; its class is unchecked against measurements", "r²SCAN+rVV10": -0.19, "rev-vdW-DF2": -0.12, "RPBE-D3": -0.08, "HSE06-D3": -0.17, "ωB97M-V": -0.19}, {"member": "CO", "note": "0.6 per nm²; C bonded to the surface's In at 2.47 Å; its class is unchecked against measurements", "r²SCAN+rVV10": -0.59, "rev-vdW-DF2": -0.47, "RPBE-D3": -0.35, "HSE06-D3": -0.54, "ωB97M-V": -0.54}, {"member": "O2", "note": "0.6 per nm²; O partly bonded to the surface's In at 2.64 Å; its class is unchecked against measurements", "r²SCAN+rVV10": -0.3, "rev-vdW-DF2": -0.18, "RPBE-D3": -0.09, "HSE06-D3": -0.18, "ωB97M-V": -0.26}], "agreement": {"margin": 0.05, "all methods": {"on_each_member's_sign": {"agree": 3, "disagree": 0}, "on_each_pair's_order": {"agree": 2, "disagree": 0, "too_close_to_tell": 1}}, "rev-vdW-DF2 against r²SCAN+rVV10": {"on_each_member's_sign": {"agree": 3, "disagree": 0}, "on_each_pair's_order": {"agree": 3, "disagree": 0}, "mean_difference": 0.103, "mean_absolute_difference_as_percent_of_the_mean_size": 28.7, "mean_absolute_difference_in_changes_between_members_as_percent_of_their_mean_size": 12.5}, "RPBE-D3 against r²SCAN+rVV10": {"on_each_member's_sign": {"agree": 3, "disagree": 0}, "on_each_pair's_order": {"agree": 2, "disagree": 0, "too_close_to_tell": 1}, "mean_difference": 0.187, "mean_absolute_difference_as_percent_of_the_mean_size": 51.9, "mean_absolute_difference_in_changes_between_members_as_percent_of_their_mean_size": 32.5}, "HSE06-D3 against r²SCAN+rVV10": {"on_each_member's_sign": {"agree": 3, "disagree": 0}, "on_each_pair's_order": {"agree": 2, "disagree": 0, "too_close_to_tell": 1}, "mean_difference": 0.0633, "mean_absolute_difference_as_percent_of_the_mean_size": 17.6, "mean_absolute_difference_in_changes_between_members_as_percent_of_their_mean_size": 25.0}, "ωB97M-V against r²SCAN+rVV10": {"on_each_member's_sign": {"agree": 3, "disagree": 0}, "on_each_pair's_order": {"agree": 3, "disagree": 0}, "mean_difference": 0.03, "mean_absolute_difference_as_percent_of_the_mean_size": 8.3, "mean_absolute_difference_in_changes_between_members_as_percent_of_their_mean_size": 12.5}}}]}